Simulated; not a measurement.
{"formula": "Ra4Pd", "space_group": "P2/m", "property": "plasma frequency and Fermi velocity", "method": {"name": "r²SCAN+rVV10", "program": "The DFT code and BoltzTraP2 26.3.1", "known_error": "In our tests on 28 metals, its plasma frequencies missed the measured ones by 13% in the median and were mostly too high, most of all in the magnets Fe and FeSn, at 1.7 and 2.6 times the measured."}, "notes": ["BoltzTraP2 interpolated the bands from 4060 irreducible k-points. The sums over the Fermi surface are at 300 K, without spin–orbit coupling. The plasma frequency is Drude's, unscreened. All electrons are taken to have one mean free path λ, which isn't calculated. Correlations that make electrons heavier are left out.", "The remaining notes are on the crystal's structure and ground state.", "Nearly all the compounds of Ra from which the hull is built are copies of like elements' compounds, so a missing competing phase is likelier than usual."], "structure": {"cell": {"a": 7.706, "b": 4.757, "c": 7.897, "beta": 91.91}, "sites": [["Ra", "2m", 0.2563, 0, 0.6919], ["Ra", "2n", 0.2245, 0.5, 0.1781], ["Pd", "1a", 0, 0, 0]], "relaxed_in": "r²SCAN+rVV10", "starting_structure": "a guess, made by putting other elements into another crystal's structure, with its cell estimated from like compounds, by learned potentials and a fit to DFT's volumes"}, "values": {"plasma_frequency_eV": 1.81, "rms_fermi_velocity_1e5_m_per_s": 3.58, "resistivity_times_mean_free_path_1e-16_ohm_m2": 58.2, "lowest_plasma_frequency_eV": 1.76, "highest_plasma_frequency_eV": 1.84, "resistivity_times_mean_free_path_along_best_axis_1e-16_ohm_m2": 51.6, "resistivity_times_mean_free_path_along_worst_axis_1e-16_ohm_m2": 62.4}, "ground_state": {"method": "r²SCAN+rVV10", "program": "dft", "energy_above_hull_meV_per_atom": 0, "magnetic_order": "none"}, "notes_on_the_results": {"notes": ["The plasma frequency is 1.84 eV at 11° from [10−1], 1.82 along b and 1.76 at 10° from [101], with a root mean square of 1.81. On their own k-mesh, these sums have 0.57 states per eV and atom at the Fermi level.", "The resistivity times λ is 51.6 × 10⁻¹⁶ Ω m² at 16° from [10−1], 61.9 at 15° from [101] and 62.4 along b, with a harmonic mean of 58.2."]}, "run_times": {"this_property": ["r²SCAN+rVV10 single point with band energies, 10 runs (5 atoms, 168 k-points): from 29 s (bands at 78 k-points) to 3.6 min (bands at 2,030 k-points) on 16 vCPUs (Intel Xeon), summing to 14 min.", "BoltzTraP2, band interpolation and Boltzmann transport, 4 runs (5 atoms): from 2 s (4 bands, 78 irreducible k-points) to 8 s (5 bands, 1,460 irreducible k-points) on 4 vCPUs (AMD EPYC), summing to 15 s.", "BoltzTraP2, band interpolation and Boltzmann transport (5 atoms, 5 bands, 4,060 irreducible k-points): 33 s on 32 vCPUs (Intel Xeon).", "Together these used 3.9 vCPU-hours."]}}